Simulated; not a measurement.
{"property": "ideal strength in uniaxial strain", "host": "NiSi", "host_structure": "MnP-type", "load": "uniaxial strain normal to (0 0 1)", "series": ["Ideal strengths of MnP-type NiSi", "The ideal strength of MnP-type crystals in uniaxial strain normal to (0 0 1)"], "definition": "The crystal is stretched along z, the normal to (0 0 1), with that plane's lattice held, as in a film on a rigid substrate. Its atoms relax, and its planes may slide. The x axis is along [1 0 0]. The ideal strength is the first peak of the true stress against the engineering strain, along a path that keeps the cell's periodicity and the symmetry that the load leaves. It is an upper bound for a crystal with no defects, and real ones usually fail far below it.", "method": "r²SCAN, PBEsol and RPBE each relaxed the crystal and followed its own path, in VASP 6.6.1 (a patched build), in a cell of 8 atoms with 1,000 k-points and Methfessel–Paxton smearing of 0.2 eV. All values are from plane waves to 600 eV and the PAW datasets Ni_sv_GW and Si. Stresses were corrected for the basis's Pulay stress. An optimiser of ours relaxed whatever the load's symmetry leaves free, until what was left should change the stress by about 1% or 0.02 GPa, though a point, even the peak, can be some 6% high where the crystal is about to give way. The highest point was then nudged, within that symmetry, and relaxed again more tightly. A fall of under 2% or 0.12 GPa isn't counted as a peak. The peak is the highest calculated point, so its strain can be off by half a step, and its stress can be about 2% low. The runs had no spin, and at the highest stress a start from parallel moments found no lower state. r²SCAN's path was tested near its highest stress, and further back if it was unstable there. The test took the phonons by finite displacements (Phonopy), at the 4 wavevectors of a supercell of 32 atoms with 108 k-points, and long waves in every direction from the elastic constants under that stress. It misses instabilities at other wavevectors, and any that has healed by that strain. Wavevectors are in the conventional cell's reciprocal vectors. A long wave's stiffness isn't given where a phonon at Γ is imaginary. There is no spin–orbit coupling, zero-point motion or temperature.", "known_errors": "Values of this sort haven't been checked against measurements. In a sample of cases, a finer k-mesh with less smearing moved most peaks by under 1%, but several metals' by up to 7%. Where a curve pauses, the mesh can also decide whether that pause counts as the first peak, and so change the value severalfold. Single points in a second code, our DFT code, on the same structures gave most peak stresses within 2%, and all over 1 GPa within 6%. A metal's first slope is less certain than its peak. ", "doubts": ["Some of these results are doubtful; see the notes after them."], "peak_stress_GPa": {"r2SCAN": 29.5, "PBEsol": 32.1, "RPBE": 25.4}, "strain_at_the_peak_percent": {"r2SCAN": 33.0, "PBEsol": 34.3, "RPBE": 31.8}, "how_the_path_ends": {"r2SCAN, PBEsol and RPBE": "The stress passes through a smooth peak."}, "earlier_instability": "In r²SCAN the path becomes unstable at about 11.3% strain and 19.3 GPa, which is 66% of its highest stress, by a long elastic wave that runs along about (0, -1, 0) in x, y and z and moves the atoms along (0, 0, 1). Beyond that the crystal would leave this path. It may fail there, or turn into a less symmetric form that carries more, which wasn't followed.", "peak_stress_over_modulus_under_this_load_r2SCAN": 0.115, "unstrained_crystal": {"space_group": "Pnma (62)", "conventional_cell_to_which_the_indices_refer": {"r2SCAN": {"a_ang": 5.11, "b_ang": 3.347, "c_ang": 5.561}, "PBEsol": {"a_ang": 5.105, "b_ang": 3.361, "c_ang": 5.513}, "RPBE": {"a_ang": 5.215, "b_ang": 3.373, "c_ang": 5.667}}, "structure_r2SCAN": {"cell_ang": [[5.11, 0.0, 0.0], [0.0, 3.347, 0.0], [0.0, 0.0, 5.561]], "atoms_ang": ["Ni 0.040 0.837 1.050", "Ni 2.515 2.510 3.830", "Ni 5.069 2.510 4.511", "Ni 2.595 0.837 1.731", "Si 0.913 0.837 3.246", "Si 1.642 2.510 0.465", "Si 4.197 2.510 2.315", "Si 3.468 0.837 5.096"]}}, "path_r2SCAN": {"columns": ["strain_percent", "stress_GPa", "energy_meV_per_atom", "volume_change_percent", "the_Ni–Ni_bond_that_stretches_most_ang"], "rows": ["0.0 | 0.03 | 0.0 | 0.0 | 2.686", "1.2 | 2.92 | 1.3 | 1.2 | 2.719", "3.0 | 7.08 | 8.0 | 3.0 | 2.765", "6.0 | 12.7 | 30.1 | 6.0 | 2.852", "9.0 | 16.8 | 63.1 | 9.0 | 2.958", "12.0 | 20.0 | 104.1 | 12.0 | 3.075", "15.0 | 21.3 | 150.2 | 15.0 | 3.237", "18.0 | 21.8 | 198.1 | 18.0 | 3.426", "18.8 | 21.9 | 210.2 | 18.7 | 3.472", "19.5 | 22.1 | 222.3 | 19.5 | 3.521", "20.2 | 22.1 | 234.5 | 20.3 | 3.571", "21.0 | 22.4 | 246.8 | 21.0 | 3.617", "21.8 | 22.2 | 259.1 | 21.8 | 3.69", "22.5 | 22.8 | 271.6 | 22.5 | 3.722", "24.0 | 23.8 | 297.3 | 24.0 | 3.797", "27.0 | 26.8 | 353.7 | 27.0 | 3.91", "30.0 | 29.2 | 416.4 | 30.0 | 3.951", "33.0 | 29.5 | 482.3 | 33.0 | 3.932", "34.5 | 29.1 | 514.8 | 34.5 | 3.914", "36.0 | 13.4 | 536.6 | 36.0 | 3.824"]}, "tests_of_stability_r2SCAN": {"columns": ["strain_percent", "lowest_phonon", "stiffness_of_the_softest_long_wave_GPa"], "rows": ["6.0 | 3.39 THz at q = (0.5, 0, 0.5) | 28.8", "9.0 | 2.43 THz at q = (0.5, 0, 0.5) | 23.8", "12.0 | 1.15 THz at q = (0.5, 0, 0.5) | -7.0", "18.0 | 2.09i THz at q = (0, 0.5, 0) | -54.5", "21.0 | 2.39i THz at q = (0, 0.5, 0) | -64.8", "30.0 | 2.10i THz at Γ | –"]}, "path_PBEsol_strain_percent_and_stress_GPa": "0.0 0.04; 1.2 2.93; 3.0 6.97; 6.0 12.6; 9.0 16.8; 12.0 19.9; 15.0 21.8; 16.9 21.9; 18.0 21.9; 19.5 21.6; 21.0 21.7; 21.8 21.8; 22.5 21.7; 22.9 22.1; 23.2 22.5; 24.0 23.3; 24.8 24.0; 25.5 24.7; 27.0 26.1; 30.0 28.8; 33.0 31.2; 34.3 32.1; 36.0 31.1; 36.8 30.2; 37.5 15.4; 39.0 16.4", "path_RPBE_strain_percent_and_stress_GPa": "0.0 -0.02; 1.2 2.56; 3.0 6.12; 6.0 11.0; 9.0 14.8; 12.0 17.5; 15.0 19.3; 18.0 19.8; 19.5 19.8; 21.0 20.0; 21.8 20.0; 22.5 20.2; 23.2 20.4; 24.0 20.8; 27.0 23.1; 27.8 23.6; 28.5 24.1; 30.0 25.0; 31.8 25.4; 33.0 25.4; 33.8 24.9; 34.5 23.4; 36.0 10.4", "at_the_highest_stress_r2SCAN": {"space_group": "Pnma (62)", "stresses_xx_yy_zz_yz_xz_xy_GPa_tension_positive": [22.9, 18.7, 29.5, 0.0, 0.0, 0.0], "bonds_in_the_cell_with_their_lengths_unstrained_and_here_ang": ["4 Ni–Ni: 2.69 to 3.93", "4 Si–Si: 2.65 to 3.45", "4 Ni–Si: 2.36 to 2.75", "8 Ni–Si: 2.30 to 2.67", "4 Ni–Si: 2.26 to 2.46", "8 Ni–Si: 2.39 to 2.43", "4 Ni–Ni: 2.64 to 2.56"], "structure": {"cell_ang": [[5.11, 0.0, 0.0], [0.0, 3.347, 0.0], [0.0, 0.0, 7.396]], "atoms_ang": ["Ni -0.003 0.837 1.779", "Ni 2.558 2.510 5.477", "Ni 5.112 2.510 5.617", "Ni 2.552 0.837 1.919", "Si 1.447 0.837 4.115", "Si 1.108 2.510 0.417", "Si 3.663 2.510 3.281", "Si 4.001 0.837 6.979"]}}, "notes_on_the_results": {"doubts": ["In r²SCAN the structure changes abruptly, or the stress dips, just past 19.5% strain and 22.1 GPa, so its highest stress may be another form's.", "In PBEsol the structure changes abruptly, or the stress dips, just past 16.9% strain and 21.9 GPa, so its highest stress may be another form's."]}, "run_times": ["r²SCAN relaxation of the crystal, in VASP (8 atoms): 1,353 s on 32 vCPUs (AMD EPYC).", "r²SCAN relaxations along the path, in VASP, 6 runs (8 atoms): 1,212 to 5,414 s each on 32 vCPUs (AMD EPYC, Intel Xeon).", "r²SCAN single point at the peak, and a trial of moments, in VASP (8 atoms): 618 s on 32 vCPUs (AMD EPYC).", "r²SCAN phonons and stiffness of the unstrained crystal, in VASP (32 atoms): 7,366 s on 32 vCPUs (AMD EPYC).", "r²SCAN phonons and stiffness of the strained crystal, in VASP, 6 runs (32 atoms): 9,663 to 18,128 s each on 32 vCPUs (AMD EPYC, Intel Xeon).", "PBEsol relaxation of the crystal, in VASP (8 atoms): 310 s on 32 vCPUs (AMD EPYC).", "PBEsol relaxations along the path, in VASP, 8 runs (8 atoms): 305 to 2,405 s each on 32 vCPUs (AMD EPYC).", "RPBE relaxation of the crystal, in VASP (8 atoms): 502 s on 32 vCPUs (AMD EPYC).", "RPBE relaxations along the path, in VASP, 3 runs (8 atoms): 1,360 to 2,470 s each on 32 vCPUs (AMD EPYC, Intel Xeon)."]}